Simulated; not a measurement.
{"material": "Fddd Ag₂SO₄(011) on P2₁3 ZrOS(110)", "family": "junctions of semiconductors and insulators", "design": {"substrate": "ZrOS", "film": "Ag2SO4", "fit": 1}, "method": "One abrupt interface between two stoichiometric slabs in vacuum, at 0 K, with the film strained to the substrate. Each crystal was relaxed beforehand in r²SCAN+rVV10 in VASP. The learned potential PET-MAD ranked its faces and endings, and with D3 chose the arrangement, and but for a ferromagnet set the film's thinning and inner displacements and each slab's far face, which DFT holds as they are. r²SCAN+rVV10 in our DFT code (PAW, 480 eV, dipole correction) relaxed up to 6 Å on each side of the interface, and the same atoms of each slab alone, for up to three pairs of endings. The values are those of the pair with the highest work of separation less what its two cuts cost in the potential. Band edges are those of the unstrained bulk crystals in HSE06, plus any spin–orbit shift from r²SCAN in VASP, lined up by the atoms' potentials in each slab's middle, and followed to the interface along any field there.", "check_against_measurements": {"summary": "The valence offsets were compared with published measurements on 103 pairs, whatever face was measured, and the conduction offsets on 40, many of them derived from measured gaps. They were 0.91 and 0.93 eV off (root mean square). Half of the valence offsets were within 0.38 eV, but 19 missed by over 1 eV, and the worst by 3.9 eV. Sorted afterwards, those with a face that is said to be made neutral by a partly filled plane, or with a warning of a field, did no better than predicting no change, and those with a gap of over 6 eV were about 1.2 eV off. The work and the dipole are unchecked. About a fifth of the library was added after this comparison: most of its magnets, ordered alloys and semimetals, every crystal of over 24 atoms, and those with Pr, Nd or a noble gas.", "properties": {"valence offset": {"bar": "missed, with a mean error in a change of 0.92 eV, against a bar of 0.35 and 1.76 for predicting no change", "least_change_taken_as_resolved": "0.95 eV"}, "conduction offset": {"bar": "missed, with a mean error in a change of 0.70 eV, against a bar of 0.35 and 1.42 for predicting no change", "least_change_taken_as_resolved": "0.95 eV"}}}, "known_limit": "Our DFT code often warns that a k-mesh, which is shifted off Γ, lacks the crystal's symmetry. For 107 bulk crystals with that warning, the HSE06 gaps were within 0.1 eV of VASP's. Its effect on the slabs is untested.", "warnings": ["Nothing tests whether the two crystals would react, or whether this interface could be grown. Other faces, endings or oxygen contents can give very different values."], "substrate": {"formula": "ZrOS", "space_group": "P2_13", "lattice_lengths_A": [5.708, 5.708, 5.708], "face": "(110)", "cells_in_the_ending": 1, "outer_planes_before_relaxing": "S, ZrOS at 0.7 Å, ZrO at 1.3 Å, ZrO at 2.0 Å", "hse06_gap_eV": 3.48, "spin_orbit_coupling_included": true, "bare_ionisation_energy_eV": 7.02, "bare_electron_affinity_eV": 3.54}, "film": {"formula": "Ag2SO4", "space_group": "Fddd", "lattice_lengths_A": [5.774, 10.155, 12.617], "face": "(011)", "cells_in_the_ending": 1, "outer_planes_before_relaxing": "Ag₂O₂, S₂O₄ at 1.4 Å, Ag₂O₂ at 2.8 Å", "hse06_gap_eV": 3.16, "spin_orbit_coupling_included": true, "bare_ionisation_energy_eV": 7.05, "bare_electron_affinity_eV": 3.88}, "fit": "1 cell of Ag₂SO₄(011) on 1 of ZrOS(110), with [100] along [001], in 46.1 Å² and 130 atoms; the film is strained by −0.3% and −1.1% in the plane and +1.4% along its normal", "values": {"valence_offset_eV": -0.84, "conduction_offset_eV": -1.16, "work_of_separation_J_per_m2": 1.26, "shortest_distance_across_A": 2.19, "interface_dipole_eV": -0.82, "alignment": "staggered (type II), with the lower conduction edge in Ag₂SO₄ and the higher valence edge in ZrOS"}, "standard_errors": {}, "definitions": {"valence_offset_eV": "The film's valence edge less the substrate's.", "conduction_offset_eV": "The film's conduction edge less the substrate's.", "work_of_separation_J_per_m2": "The energy to part the interface into two relaxed slabs, with the film still strained.", "shortest_distance_across_A": "The shortest distance between an atom of the substrate and one of the film.", "interface_dipole_eV": "How far joining raises the film's levels against the substrate's, from where a common vacuum level puts them."}, "search": ["the learned potential PET-MAD, with D3's dispersion, relaxed 32 placings, and has a work of separation of 1.26 J/m² for this one", "ZrOS ends, before relaxing and in one cell of its face, in S, ZrOS at 0.7 Å, ZrO at 1.3 Å, ZrO at 2.0 Å", "Ag₂SO₄ ends, before relaxing and in one cell of its face, in Ag₂O₂, S₂O₄ at 1.4 Å, Ag₂O₂ at 2.8 Å"], "other_endings": [], "bonding": "shortest distance across 2.19 Å (O–Zr, the film's atom first); contacts within 1.17 times their covalent radii and 0.7 Å of both atoms' shortest: O–Zr 4.3 per nm² at 2.19–2.31 Å, Ag–S 6.5 per nm² at 2.50–2.56 Å", "structure": {"cell_A": [[5.708, 0.0, 0.0], [0.0, 8.072, 0.0], [0.0, 0.0, 53.76]], "symbols": "S Zr O S Zr O O Zr Zr O S S S Zr O S Zr O O Zr Zr O S S S Zr O S Zr O O Zr Zr O S S S Zr O S Zr O O Zr Zr O S S S Zr O S Zr O O Zr Zr O S S Ag Ag O O O O S S O O O O Ag Ag Ag Ag O O O O S S O O O O Ag Ag Ag Ag O O O O S S O O O O Ag Ag Ag Ag O O O O S S O O O O Ag Ag Ag Ag O O O O S S O O O O Ag Ag", "substrate_atoms": 60, "positions_from_the_learned_potential_A": [[5.12, 6.31, 7.15], [4.73, 0.52, 8.16], [2.35, 5.16, 7.92], [0.27, 2.59, 7.64], [3.85, 4.04, 8.48], [3.21, 1.99, 8.46], [0.64, 8.05, 9.19], [1.07, 5.97, 9.19], [1.82, 1.51, 9.89], [5.17, 4.8, 9.85], [3.31, 7.42, 9.94], [2.39, 4.02, 10.59], [5.21, 2.03, 11.19], [4.7, 4.63, 11.9], [2.31, 1.27, 11.91], [0.48, 6.72, 11.9], [3.88, 0.0, 12.48], [3.39, 6.05, 12.67], [0.54, 4.04, 13.16], [1.02, 2.02, 13.35], [1.83, 5.48, 13.92], [5.17, 0.76, 13.92], [3.33, 3.37, 13.92], [2.38, 0.0, 14.59], [5.24, 6.05, 15.27], [4.69, 0.57, 15.94], [2.31, 5.29, 15.94], [0.47, 2.69, 15.94], [3.88, 4.04, 16.51], [3.39, 2.02, 16.7], [0.54, 0.0, 17.19], [1.02, 6.05, 17.39], [1.83, 1.45, 17.96], [5.17, 4.8, 17.96], [3.33, 7.4, 17.96], [2.38, 4.04, 18.63], [5.24, 2.02, 19.31], [4.69, 4.61, 19.98], [2.31, 1.25, 19.98], [0.47, 6.72, 19.98], [3.88, 0.0, 20.55], [3.39, 6.05, 20.74], [0.54, 4.04, 21.23], [1.03, 2.02, 21.41], [1.83, 5.49, 22.01], [5.17, 0.76, 21.98], [3.32, 3.37, 21.99], [2.38, 0.01, 22.68], [5.23, 6.07, 23.32], [4.72, 0.51, 23.99], [2.28, 5.33, 24.02], [0.51, 2.63, 23.98], [3.86, 4.06, 24.58], [3.52, 1.98, 24.81], [0.46, 8.07, 25.42], [0.94, 5.94, 25.53], [1.85, 1.46, 25.87], [5.11, 4.77, 25.92], [3.28, 7.45, 26.1], [2.21, 3.9, 26.57], [5.2, 7.07, 46.24], [3.61, 3.02, 46.25], [1.46, 6.26, 46.61], [1.64, 2.21, 46.6], [5.62, 3.62, 45.62], [3.19, 7.67, 45.63], [2.34, 6.45, 45.45], [0.77, 2.41, 45.43], [3.24, 5.27, 45.31], [5.6, 1.22, 45.25], [1.57, 2.59, 44.18], [1.55, 6.6, 44.19], [3.58, 1.19, 43.86], [5.24, 5.22, 43.87], [2.3, 4.45, 42.92], [0.85, 0.39, 42.91], [4.29, 3.08, 42.57], [4.56, 7.12, 42.57], [2.87, 0.37, 41.47], [0.28, 4.4, 41.47], [5.14, 3.18, 41.35], [3.71, 7.22, 41.35], [0.27, 1.96, 41.23], [2.88, 6.0, 41.23], [4.56, 7.33, 40.13], [4.3, 3.29, 40.13], [0.89, 6.07, 39.87], [2.26, 2.04, 39.86], [5.12, 1.16, 38.82], [3.74, 5.2, 38.82], [1.45, 7.98, 38.56], [1.7, 3.94, 38.56], [0.02, 5.27, 37.46], [3.13, 1.23, 37.46], [2.29, 0.01, 37.34], [0.86, 4.05, 37.34], [3.12, 6.86, 37.22], [0.02, 2.83, 37.22], [1.7, 4.16, 36.12], [1.45, 0.12, 36.12], [3.74, 2.9, 35.86], [5.11, 6.94, 35.85], [2.26, 6.06, 34.81], [0.89, 2.02, 34.81], [4.3, 4.81, 34.55], [4.56, 0.77, 34.55], [2.87, 2.09, 33.45], [0.28, 6.13, 33.44], [5.14, 4.91, 33.33], [3.71, 0.88, 33.33], [0.27, 3.69, 33.21], [2.88, 7.73, 33.21], [4.55, 0.99, 32.11], [4.28, 4.97, 32.11], [0.93, 7.96, 31.93], [2.14, 3.76, 31.7], [4.8, 2.94, 30.67], [3.48, 6.77, 30.96], [1.28, 1.86, 30.33], [1.81, 5.3, 29.78], [0.0, 6.93, 29.97], [3.26, 2.3, 28.96], [2.11, 1.41, 29.2], [0.55, 5.8, 29.18], [2.57, 0.03, 29.4], [5.28, 4.69, 29.13], [0.78, 6.34, 27.8], [1.23, 1.39, 27.95], [3.55, 5.58, 27.86], [4.74, 0.25, 27.94]], "relaxed_positions_A": [[5.12, 6.31, 7.15], [4.73, 0.52, 8.16], [2.35, 5.16, 7.92], [0.27, 2.59, 7.64], [3.85, 4.04, 8.48], [3.21, 1.99, 8.46], [0.64, 8.05, 9.19], [1.07, 5.97, 9.19], [1.82, 1.51, 9.89], [5.17, 4.8, 9.85], [3.31, 7.42, 9.94], [2.39, 4.02, 10.59], [5.21, 2.03, 11.19], [4.7, 4.63, 11.9], [2.31, 1.27, 11.91], [0.48, 6.72, 11.9], [3.88, 0.0, 12.48], [3.39, 6.05, 12.67], [0.54, 4.04, 13.16], [1.02, 2.02, 13.35], [1.83, 5.48, 13.92], [5.17, 0.76, 13.92], [3.33, 3.37, 13.92], [2.38, 0.0, 14.59], [5.24, 6.05, 15.27], [4.69, 0.57, 15.94], [2.31, 5.29, 15.94], [0.47, 2.69, 15.94], [3.88, 4.04, 16.51], [3.39, 2.02, 16.7], [0.54, 0.0, 17.19], [1.02, 6.05, 17.39], [1.83, 1.45, 17.96], [5.17, 4.8, 17.96], [3.33, 7.4, 17.96], [2.38, 4.04, 18.63], [5.24, 2.02, 19.31], [4.69, 4.61, 19.98], [2.31, 1.25, 19.98], [0.47, 6.72, 19.98], [3.88, 0.0, 20.55], [3.39, 6.05, 20.74], [0.54, 4.04, 21.23], [1.03, 2.02, 21.41], [1.83, 5.49, 22.02], [5.17, 0.76, 21.98], [3.32, 3.37, 21.99], [2.38, 0.01, 22.69], [5.23, 6.07, 23.32], [4.73, 0.51, 23.99], [2.28, 5.32, 24.04], [0.5, 2.64, 23.98], [3.87, 4.06, 24.59], [3.51, 1.98, 24.79], [0.46, 8.06, 25.41], [0.95, 5.95, 25.53], [1.86, 1.48, 25.86], [5.12, 4.79, 25.92], [3.3, 7.47, 26.13], [2.23, 3.88, 26.6], [5.23, 7.05, 46.22], [3.64, 3.0, 46.23], [1.49, 6.24, 46.59], [1.67, 2.19, 46.58], [5.65, 3.6, 45.6], [3.21, 7.65, 45.61], [2.37, 6.43, 45.43], [0.8, 2.39, 45.41], [3.26, 5.25, 45.29], [5.63, 1.2, 45.23], [1.6, 2.57, 44.16], [1.58, 6.58, 44.17], [3.6, 1.17, 43.84], [5.27, 5.2, 43.84], [2.33, 4.43, 42.9], [0.87, 0.37, 42.89], [4.32, 3.06, 42.54], [4.59, 7.1, 42.55], [2.9, 0.35, 41.45], [0.31, 4.38, 41.45], [5.17, 3.17, 41.33], [3.74, 7.2, 41.33], [0.3, 1.94, 41.21], [2.91, 5.98, 41.21], [4.58, 7.31, 40.11], [4.33, 3.27, 40.11], [0.92, 6.06, 39.85], [2.29, 2.02, 39.84], [5.15, 1.14, 38.8], [3.77, 5.18, 38.8], [1.48, 7.96, 38.53], [1.73, 3.93, 38.54], [0.05, 5.25, 37.43], [3.16, 1.21, 37.43], [2.32, -0.01, 37.32], [0.89, 4.03, 37.32], [3.15, 6.84, 37.2], [0.05, 2.81, 37.2], [1.73, 4.14, 36.1], [1.48, 0.1, 36.1], [3.77, 2.88, 35.84], [5.14, 6.92, 35.83], [2.29, 6.04, 34.79], [0.92, 2.01, 34.79], [4.33, 4.79, 34.52], [4.58, 0.75, 34.52], [2.9, 2.08, 33.42], [0.31, 6.11, 33.42], [5.17, 4.89, 33.31], [3.74, 0.86, 33.31], [0.3, 3.67, 33.19], [2.91, 7.71, 33.19], [4.58, 0.98, 32.09], [4.3, 4.95, 32.1], [0.96, 7.91, 31.88], [2.17, 3.74, 31.67], [4.81, 2.91, 30.65], [3.49, 6.71, 30.93], [1.29, 1.87, 30.34], [1.8, 5.26, 29.79], [-0.01, 6.9, 29.96], [3.28, 2.26, 28.97], [2.12, 1.39, 29.21], [0.55, 5.76, 29.17], [2.56, 0.01, 29.45], [5.27, 4.67, 29.11], [0.81, 6.31, 27.8], [1.25, 1.36, 27.96], [3.55, 5.61, 27.86], [4.78, 0.26, 27.94]], "largest_force_eV_per_A": 0.053}, "run_times": ["structure search with the learned potential PET-MAD and D3 (130 atoms): 443 s on 16 vCPUs (AMD EPYC).", "r²SCAN+rVV10 potentials and edges of a bulk crystal in our DFT code, 2 runs (12 to 14 atoms): 5 to 7 s each on 16 vCPUs (AMD EPYC).", "HSE06 band edges of a bulk crystal in our DFT code, 2 runs (12 to 14 atoms): 12 to 24 s each on 16 vCPUs (AMD EPYC).", "r²SCAN+rVV10 relaxation of a slab in our DFT code, 3 runs (60 to 130 atoms): 55 to 1,029 s each on 16 vCPUs (Intel Xeon).", "r²SCAN+rVV10 single point of a slab in our DFT code, 3 runs (60 to 130 atoms): 31 to 140 s each on 16 vCPUs (AMD EPYC)."]}